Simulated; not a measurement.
{"formula": "Sr13Y6F43", "space_group": "R3", "property": "effective masses", "method": {"name": "r²SCAN without spin–orbit coupling or phonons, as the bare bands' conductivity masses, averaged over each edge's carriers at 300 K", "program": "The DFT code and BoltzTraP2 26.3.1", "known_error": "We have no test on magnets or on bands as narrow as its holes', whose masses depend strongly on the functional, and whose real carriers often hop as small polarons."}, "notes": ["A carrier's mass is the harmonic mean over directions.", "The distance to the next band is the least at one k-point, among the states within 0.1 eV of the edge.", "A density-of-states mass is that of one band with both spins which would hold as many carriers.", "The moments are held in their order, which a real crystal may have lost at 300 K. Another order, even of nearly the same energy, can halve or double a heavy mass.", "Coordinates of k are in the reciprocal axes of the conventional cell.", "The remaining notes are on the crystal's structure and ground state.", "r²SCAN can choose the wrong magnetic order, or give one to a crystal that really has none."], "caution": "The crystal's structure or ground state is in some doubt; see the notes after the results.", "structure": {"cell": {"a": 17.498, "c": 9.975}, "sites": [["Sr", "3a", 0, 0, 0], ["Sr", "9b", 0.0323, 0.765, 0.3233], ["Sr", "9b", 0.0691, 0.5059, 0.6485], ["Sr", "9b", 0.0983, 0.399, 0.3056], ["Sr", "9b", 0.1728, 0.7694, 0.6467], ["Y", "9b", 0.0162, 0.8738, 0.6584], ["Y", "9b", 0.1398, 0.0158, 0.3057], ["F", "3a", 0, 0, 0.3846], ["F", "9b", 0.0139, 0.9017, 0.218], ["F", "9b", 0.0179, 0.8791, 0.8925], ["F", "9b", 0.0297, 0.7535, 0.5759], ["F", "9b", 0.0379, 0.7546, 0.0683], ["F", "9b", 0.0707, 0.5014, 0.8965], ["F", "9b", 0.0708, 0.518, 0.3991], ["F", "9b", 0.0798, 0.1859, 0.4763], ["F", "9b", 0.087, 0.3828, 0.5592], ["F", "9b", 0.0893, 0.3925, 0.0521], ["F", "9b", 0.1158, 0.014, 0.7244], ["F", "9b", 0.1454, 0.0185, 0.0711], ["F", "9b", 0.1674, 0.7646, 0.3997], ["F", "9b", 0.1854, 0.7793, 0.8976], ["F", "9b", 0.1855, 0.1089, 0.4806]], "relaxed_in": "r²SCAN", "starting_structure": "a guess, made by putting other elements into another crystal's structure, and relaxing or resizing it with learned potentials"}, "values": {"electron_mass_mₑ": 1.1, "electron_masses_by_direction_mₑ": {"in the ab plane": 1.0, "along c": 1.1}, "electron_density_of_states_mass_mₑ": 0.61, "effective_density_of_conduction_states_at_300_K_per_cm3": 1.2e+19, "conduction_bottom_at": "Γ", "distance_to_the_next_conduction_band_of_its_spin_eV": 0.87, "distance_to_the_conduction_bottom_of_the_other_spin_eV": 0.7, "hole_mass_mₑ": 21, "hole_masses_by_direction_mₑ": {"in the ab plane": 18, "along c": 29}, "hole_density_of_states_mass_mₑ": 6.1, "effective_density_of_valence_states_at_300_K_per_cm3": 3.8e+20, "valence_top_at": "zone-boundary point k = (0, 1, 0.5)", "distance_to_the_next_valence_band_of_its_spin_eV": "over 3", "distance_to_the_valence_top_of_the_other_spin_eV": "over 3"}, "ground_state": {"method": "r²SCAN", "program": "dft", "energy_above_hull_meV_per_atom": 14, "magnetic_order": "ferromagnetic", "kind_of_order_is_decided_in_this_method": false}, "notes_on_the_results": {"notes": ["Holes, whose edge lies at the zone-boundary point k = (0, 1, 0.5): 18.3 mₑ in the ab plane and 29.0 along c, with a harmonic mean of 20.9. Their density-of-states mass, that of one band with both spins which would hold as many carriers as all their valleys do, is 6.09 mₑ. At the edge's own wavevector, the next band of its spin lies 6.52 eV lower. Among the states within 0.1 eV of the edge, that vertical distance falls to about 6.43 eV. The other spin's edge lies about 6.47 eV lower.", "The remaining notes are on the crystal's structure and ground state.", "The crystal's relaxation moved far from the starting structure.", "The magnetic order is undecided, since no order with opposed spins was tried.", "Where a spin is spread over several atoms, as here, the gap in r²SCAN was typically about half of HSE06's in our tests."]}, "run_times": {"this_property": ["r²SCAN single point with band energies, 5 runs (62 atoms, 54 k-points, spin-polarised): from 74 s (bands at 16 k-points) to 16 min (bands at 320 k-points) on 16 vCPUs (AMD EPYC), summing to 42 min.", "BoltzTraP2, band interpolation and Boltzmann transport (62 atoms, 2 bands, 143 irreducible k-points): 2 s on 4 vCPUs (AMD EPYC).", "Together these used 11 vCPU-hours."]}}